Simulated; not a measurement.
{"series": "Thermal ALD on δ-Ni₂Si(100) from Ni(CH2CHCH2)2", "what_changes": "the co-reactant", "about": "These values are gathered from the members' own records, and the series may have further members that aren't given here. A pair of members is compared in the methods that have both. The methods disagree on it if two put it in opposite orders, each by more than any stated margin, and it's otherwise too close to tell if one is within that margin. Signs are counted likewise. A percentage is null where the mean size is within the margin. Agreement between methods doesn't show that they're right.", "quantities": [{"quantity": "the lowest temperature at which the film grows, limited or not, in K", "methods_and_checks": ["Our own mean-field simulations of thermal ALD on one face of the film, every 25 °C from 50 to 650 °C, with rate constants from plane-wave DFT: rev-vdW-DF2's structures and vibrations, and each functional's single points. Doses are 10 Pa of the precursor for 2 s and 100 Pa of each co-reactant for 10 s. optB88-vdW is close kin to rev-vdW-DF2, and RPBE has no dispersion, which can give a molecule a false barrier to landing. The model has only the film's own surface and buries free carbon only where a quantity says so, so it can miss the decomposition that ends a real window. It assumes that by-products never return, so that an uphill cycle can run, that a dose of Si or B limits itself, and that just one layer of a compound film can react in a cycle, and mixes freely. It also assumes that H and a co-reactant's own species don't crowd the precursor's, though in DFT's layers they do. Many windows rest on that, so a note gives rev-vdW-DF2's value with shared crowding where it differs. Each cycle has its own list of steps, whose choice can change a carbon-bearing precursor's growth hundreds of times, and decide whether there is any. A full layer can jam, since a step's products need their whole size in it, which can give a false lack of growth. Growth can be very sensitive to those sizes: making one residue 7% smaller cut one cycle's a hundredfold, and giving fragments that differ only in H their own sizes, in place of one, moved some onsets by over 200 K, in several functionals alike. Growth counts as the film's where it's near its composition, the precursor doesn't go on depositing with its residues, and no one foreign solid stays favoured, with over one atom a nm² of its foreign elements on the face, through all the doses (in unlimited growth, the precursor's) of the last cycle, or of most of the last ones where they swing. One usually is after some dose, so a real film may be impure. Growth doesn't count as self-limited where a longer dose of the precursor, or of a co-reactant with Al or Zn, was found to raise the deposit steeply, to several layers. All four functionals put every checked deposition from a halide, a carbonyl or RuO4 too far uphill, by about half of its enthalpy's mean size, so a lack of growth, or etching, may be false even where they agree. This model missed our pass mark against published processes (70% of each outcome right, and temperatures within 50 K, better than guessing their median and 75% in order). So did an earlier version, whose cases guided its changes. It ran at its own doses, on flat faces, and is fitted to no case, but wasn't built blind to any. Growth counted, self-limited or not, at any temperature that the paper tried, unless one foreign solid stayed favoured. The figures are rev-vdW-DF2's. Its new cases are too few for a pass. Of 6 processes that grew the metal, it grew it in 3, but all of those are just old cases with one more dose. In 6 that grew an oxide or a nitride, it grew no metal, but nothing else either. For 7 precursors, its temperatures of decomposition were a mean 219 K from the published ones (42% of the absolute temperature; +162 K with its sign), or 120 K (23%; +40 K) if their carbon can become graphite, against 85 K for guessing their median. Many of the published ones are only upper bounds, and one is disputed. On the old cases, which are no test of the changes, it grew the metal in 19 of the 24 that did (RPBE in 4, and rev-vdW-DF2 in 2 if every adsorbate crowds every other), and wrongly in 3 of the 11 that didn't. It was off by 78 K (16%; +58 K) in 18 lowest reported temperatures of growth, against 47 K for guessing, and by 267 K (50%; +255 K) in 8 of decomposition, or 126 K (24%; +37 K) with graphite, against 86 K. Temperatures outside 50 to 650 °C count as those ends, and without graphite 9 of the 15 precursors didn't decompose below 650 °C. Most of the processes that grew the metal burn the ligands of Ru, Rh or Ir, and none confirms the model's growth from a chloride, or of a silicide or an aluminide. The model also missed our pass mark on published processes for Co, Cu, Ni, Pt, W and four nitrides, with no silicide or aluminide among them. They were listed beforehand, but the model was then changed after runs on closely related cycles, and a few weren't calculated. In rev-vdW-DF2 it grew the metal in 13 of 15 that did (7 if every adsorbate crowds every other, and 4 in RPBE), though two of those were only a Cu precursor's own decomposition. The count stayed at 13 until more of nitrogen's steps were added, which made it 14, but that came after these results had been seen, so the gain is no test. It grew the metal in just 2 of 12 more that had been set aside as poorer tests. It grew a conducting nitride in 2 of 10 that did, and only from 450 °C. Of 28 that gave an oxide, another nitride or nothing, it wrongly grew the conductor in 11 (4 with that crowding), and nothing in 14. With O₂ or O₃ as the only co-reactant, all 12 processes of Co, Cu, Ni and W really gave oxides, but it gave the metal in 7. It was off by a mean 122 K (23% of the absolute temperature; +89 K with its sign) in 11 lowest reported temperatures of growth, most of all on the nitrides, against 79 K for guessing their median. In 11 temperatures of decomposition, many only bounds and none on Cu or Ni, it was off by 264 K (51%; +264 K), or 135 K (26%; +84 K) with graphite, against 66 K. Those figures count as 650 °C the 2 that didn't grow below that, and the 7 that didn't decompose (1 with graphite)."], "members": [{"member": "Si2Cl6 and then H2", "note": "None up to 923 K in r²SCAN+rVV10 and RPBE. With shared crowding, none. At 175 °C rev-vdW-DF2 favours solid C after Ni(CH2CHCH2)2, by 1.37 eV an atom; and C after Si2Cl6, by 1.07 eV an atom. The model keeps such atoms on top, for another dose to remove, so a real film may be less pure, or that solid. Any metal from the precursor by itself grows at this compound face's rates, though it would soon cover the face, so such growth may be false. At 200 °C in optB88-vdW the deposit rises in step with the precursor's dose, though the precursor alone deposits almost nothing. That run has only the shared steps, and may crowd the precursor's own O, N or Si differently, so either result may be false. As the precursor lands, a ligand already lets go of much of its hold on the metal, so its binding includes that, and its first barriers aren't those of the whole molecule. Whether a search finds such a form is partly chance, and can make similar precursors' binding differ by over 2 eV. The precursor's carbon has no sink in the model's main runs, so any that stays shuts the face, and limits the growth by assumption. A lack of deposition by the precursor alone, or a window's upper end, is therefore no sign that it's stable. In the other limit, if its carbon can also become graphite with no barrier, which may be too easy, the precursor alone first goes on depositing at 125 °C in rev-vdW-DF2. Only bare C atoms and chains become graphite, so any other fragments can jam the face, and delay that by over 100 K. In rev-vdW-DF2 at 175 °C more of the metal goes into Ni31Si12 than into Ni2Si. It counts as the film because the whole deposit is within 9 at.% of its composition. Growth counts as self-limited at 150 to 175 °C in optB88-vdW, though it's unlimited at a lower temperature. Only thresholds tell the two apart, so it may still rise in step with the dose.", "rev-vdW-DF2": 448.0, "optB88-vdW": 448.0}, {"member": "Si2H6", "note": "None up to 923 K in rev-vdW-DF2, r²SCAN+rVV10, optB88-vdW and RPBE. Any metal from the precursor by itself grows at this compound face's rates, though it would soon cover the face, so such growth may be false. As the precursor lands, a ligand already lets go of much of its hold on the metal, so its binding includes that, and its first barriers aren't those of the whole molecule. Whether a search finds such a form is partly chance, and can make similar precursors' binding differ by over 2 eV. The precursor's carbon has no sink in the model's main runs, so any that stays shuts the face, and limits the growth by assumption. A lack of deposition by the precursor alone, or a window's upper end, is therefore no sign that it's stable. In the other limit, if its carbon can also become graphite with no barrier, which may be too easy, the precursor alone first goes on depositing at 125 °C in rev-vdW-DF2. Only bare C atoms and chains become graphite, so any other fragments can jam the face, and delay that by over 100 K. Growth counts as self-limited at 150 °C in optB88-vdW, though it's unlimited at a lower temperature. Only thresholds tell the two apart, so it may still rise in step with the dose. In rev-vdW-DF2 at 175 to 300 °C a dose converts or removes nearly all of the main solid in the one layer within reach, so with a deeper reach it might go on. Near or below the simulated amounts of Si*, DFT's layers rebuild the face or react, so their saturation is unsure, and a real face may go on reacting."}, {"member": "Si3H8", "note": "None up to 923 K in rev-vdW-DF2, r²SCAN+rVV10, optB88-vdW and RPBE. Any metal from the precursor by itself grows at this compound face's rates, though it would soon cover the face, so such growth may be false. As the precursor lands, a ligand already lets go of much of its hold on the metal, so its binding includes that, and its first barriers aren't those of the whole molecule. Whether a search finds such a form is partly chance, and can make similar precursors' binding differ by over 2 eV. The precursor's carbon has no sink in the model's main runs, so any that stays shuts the face, and limits the growth by assumption. A lack of deposition by the precursor alone, or a window's upper end, is therefore no sign that it's stable. In the other limit, if its carbon can also become graphite with no barrier, which may be too easy, the precursor alone first goes on depositing at 125 °C in rev-vdW-DF2. Only bare C atoms and chains become graphite, so any other fragments can jam the face, and delay that by over 100 K. Growth counts as self-limited at 150 °C in optB88-vdW, though it's unlimited at a lower temperature. Only thresholds tell the two apart, so it may still rise in step with the dose. In rev-vdW-DF2 at 175 to 300 °C a dose converts or removes nearly all of the main solid in the one layer within reach, so with a deeper reach it might go on. Near or below the simulated amounts of Si*, DFT's layers rebuild the face or react, so their saturation is unsure, and a real face may go on reacting."}, {"member": "SiCl4 and then H2", "note": "None up to 923 K in rev-vdW-DF2, r²SCAN+rVV10, optB88-vdW and RPBE. Any metal from the precursor by itself grows at this compound face's rates, though it would soon cover the face, so such growth may be false. At 200 °C in optB88-vdW the deposit rises in step with the precursor's dose, though the precursor alone deposits almost nothing. That run has only the shared steps, and may crowd the precursor's own O, N or Si differently, so either result may be false. As the precursor lands, a ligand already lets go of much of its hold on the metal, so its binding includes that, and its first barriers aren't those of the whole molecule. Whether a search finds such a form is partly chance, and can make similar precursors' binding differ by over 2 eV. The precursor's carbon has no sink in the model's main runs, so any that stays shuts the face, and limits the growth by assumption. A lack of deposition by the precursor alone, or a window's upper end, is therefore no sign that it's stable. In the other limit, if its carbon can also become graphite with no barrier, which may be too easy, the precursor alone first goes on depositing at 125 °C in rev-vdW-DF2. Only bare C atoms and chains become graphite, so any other fragments can jam the face, and delay that by over 100 K. Growth counts as self-limited at 150 to 175 °C in optB88-vdW, though it's unlimited at a lower temperature. Only thresholds tell the two apart, so it may still rise in step with the dose."}, {"member": "SiH2Cl2", "note": "None up to 923 K in rev-vdW-DF2, r²SCAN+rVV10 and optB88-vdW. Perhaps lower in RPBE. With shared crowding, 323 K. The cycles already deposit from 323 K in r²SCAN+rVV10 (solid C), and only the favouring of that solid keeps this from counting. How much of it would form wasn't calculated. Any metal from the precursor by itself grows at this compound face's rates, though it would soon cover the face, so such growth may be false. As the precursor lands, a ligand already lets go of much of its hold on the metal, so its binding includes that, and its first barriers aren't those of the whole molecule. Whether a search finds such a form is partly chance, and can make similar precursors' binding differ by over 2 eV. The precursor's carbon has no sink in the model's main runs, so any that stays shuts the face, and limits the growth by assumption. A lack of deposition by the precursor alone, or a window's upper end, is therefore no sign that it's stable. In the other limit, if its carbon can also become graphite with no barrier, which may be too easy, the precursor alone first goes on depositing at 125 °C in rev-vdW-DF2. Only bare C atoms and chains become graphite, so any other fragments can jam the face, and delay that by over 100 K. In rev-vdW-DF2 at 150 to 300 °C a dose converts or removes nearly all of the main solid in the one layer within reach, so with a deeper reach it might go on.", "RPBE": 323.0}, {"member": "SiH2I2", "note": "None up to 923 K in rev-vdW-DF2, r²SCAN+rVV10, optB88-vdW and RPBE. The cycles already deposit from 648 K in optB88-vdW (solid C) and 923 K in RPBE (solid C), and only the favouring of that solid keeps this from counting. How much of it would form wasn't calculated. Any metal from the precursor by itself grows at this compound face's rates, though it would soon cover the face, so such growth may be false. As the precursor lands, a ligand already lets go of much of its hold on the metal, so its binding includes that, and its first barriers aren't those of the whole molecule. Whether a search finds such a form is partly chance, and can make similar precursors' binding differ by over 2 eV. The precursor's carbon has no sink in the model's main runs, so any that stays shuts the face, and limits the growth by assumption. A lack of deposition by the precursor alone, or a window's upper end, is therefore no sign that it's stable. In the other limit, if its carbon can also become graphite with no barrier, which may be too easy, the precursor alone first goes on depositing at 125 °C in rev-vdW-DF2. Only bare C atoms and chains become graphite, so any other fragments can jam the face, and delay that by over 100 K. Growth counts as self-limited at 150 and 200 °C in optB88-vdW, though it's unlimited at a lower temperature. Only thresholds tell the two apart, so it may still rise in step with the dose. In rev-vdW-DF2 at 175 to 300 °C a dose converts or removes nearly all of the main solid in the one layer within reach, so with a deeper reach it might go on. Near or below the simulated amounts of Si*, DFT's layers rebuild the face or react, so their saturation is unsure, and a real face may go on reacting."}, {"member": "SiH3CH3", "note": "None up to 923 K in rev-vdW-DF2, r²SCAN+rVV10, optB88-vdW and RPBE. Any metal from the precursor by itself grows at this compound face's rates, though it would soon cover the face, so such growth may be false. As the precursor lands, a ligand already lets go of much of its hold on the metal, so its binding includes that, and its first barriers aren't those of the whole molecule. Whether a search finds such a form is partly chance, and can make similar precursors' binding differ by over 2 eV. The precursor's carbon has no sink in the model's main runs, so any that stays shuts the face, and limits the growth by assumption. A lack of deposition by the precursor alone, or a window's upper end, is therefore no sign that it's stable. In the other limit, if its carbon can also become graphite with no barrier, which may be too easy, the precursor alone first goes on depositing at 125 °C in rev-vdW-DF2. Only bare C atoms and chains become graphite, so any other fragments can jam the face, and delay that by over 100 K. Growth counts as self-limited at 150 °C in optB88-vdW, though it's unlimited at a lower temperature. Only thresholds tell the two apart, so it may still rise in step with the dose. In rev-vdW-DF2 at 175 to 300 °C a dose converts or removes nearly all of the main solid in the one layer within reach, so with a deeper reach it might go on. Near or below the simulated amounts of Si*, DFT's layers rebuild the face or react, so their saturation is unsure, and a real face may go on reacting."}, {"member": "SiH3Cl", "note": "None up to 923 K in rev-vdW-DF2, r²SCAN+rVV10, optB88-vdW and RPBE. The cycles already deposit from 448 K in r²SCAN+rVV10 (solid C) and 423 K in optB88-vdW (solid C), and only the favouring of that solid keeps this from counting. How much of it would form wasn't calculated. Any metal from the precursor by itself grows at this compound face's rates, though it would soon cover the face, so such growth may be false. At 225 °C in optB88-vdW the deposit rises in step with the precursor's dose, though the precursor alone deposits almost nothing. That run has only the shared steps, and may crowd the precursor's own O, N or Si differently, so either result may be false. As the precursor lands, a ligand already lets go of much of its hold on the metal, so its binding includes that, and its first barriers aren't those of the whole molecule. Whether a search finds such a form is partly chance, and can make similar precursors' binding differ by over 2 eV. The precursor's carbon has no sink in the model's main runs, so any that stays shuts the face, and limits the growth by assumption. A lack of deposition by the precursor alone, or a window's upper end, is therefore no sign that it's stable. In the other limit, if its carbon can also become graphite with no barrier, which may be too easy, the precursor alone first goes on depositing at 125 °C in rev-vdW-DF2. Only bare C atoms and chains become graphite, so any other fragments can jam the face, and delay that by over 100 K. Growth counts as self-limited at 150 to 200 °C in optB88-vdW, though it's unlimited at a lower temperature. Only thresholds tell the two apart, so it may still rise in step with the dose. At 150 °C in optB88-vdW the cycles don't settle, but swing, and their mean is given. Such swings need the model's uniform layer, and may not be real. In rev-vdW-DF2 at 225 to 300 °C a dose converts or removes nearly all of the main solid in the one layer within reach, so with a deeper reach it might go on. Near or below the simulated amounts of Si* and SiCl*, DFT's layers rebuild the face or react, so their saturation is unsure, and a real face may go on reacting."}, {"member": "SiH3N(CH3)2", "note": "None up to 923 K in rev-vdW-DF2, r²SCAN+rVV10 and optB88-vdW. With shared crowding, 323 K. The cycles already deposit from 523 K in RPBE (solid C), and only the favouring of that solid keeps this from counting. How much of it would form wasn't calculated. Any metal from the precursor by itself grows at this compound face's rates, though it would soon cover the face, so such growth may be false. As the precursor lands, a ligand already lets go of much of its hold on the metal, so its binding includes that, and its first barriers aren't those of the whole molecule. Whether a search finds such a form is partly chance, and can make similar precursors' binding differ by over 2 eV. The precursor's carbon has no sink in the model's main runs, so any that stays shuts the face, and limits the growth by assumption. A lack of deposition by the precursor alone, or a window's upper end, is therefore no sign that it's stable. In the other limit, if its carbon can also become graphite with no barrier, which may be too easy, the precursor alone first goes on depositing at 125 °C in rev-vdW-DF2. Only bare C atoms and chains become graphite, so any other fragments can jam the face, and delay that by over 100 K. Growth counts as self-limited at 150 to 175 °C in optB88-vdW, though it's unlimited at a lower temperature. Only thresholds tell the two apart, so it may still rise in step with the dose. Growth counts as self-limited at 175 °C in rev-vdW-DF2, but may not be saturated, since at up to 100 K less the deposit rises steeply with a longer dose. In rev-vdW-DF2 at 175 to 275 °C a dose converts or removes nearly all of the main solid in the one layer within reach, so with a deeper reach it might go on. Near or below the simulated amounts of Si*, DFT's layers rebuild the face or react, so their saturation is unsure, and a real face may go on reacting.", "RPBE": 698.0}, {"member": "SiH4", "note": "None up to 923 K in rev-vdW-DF2, r²SCAN+rVV10, optB88-vdW and RPBE. Any metal from the precursor by itself grows at this compound face's rates, though it would soon cover the face, so such growth may be false. As the precursor lands, a ligand already lets go of much of its hold on the metal, so its binding includes that, and its first barriers aren't those of the whole molecule. Whether a search finds such a form is partly chance, and can make similar precursors' binding differ by over 2 eV. The precursor's carbon has no sink in the model's main runs, so any that stays shuts the face, and limits the growth by assumption. A lack of deposition by the precursor alone, or a window's upper end, is therefore no sign that it's stable. In the other limit, if its carbon can also become graphite with no barrier, which may be too easy, the precursor alone first goes on depositing at 125 °C in rev-vdW-DF2. Only bare C atoms and chains become graphite, so any other fragments can jam the face, and delay that by over 100 K. Growth counts as self-limited at 150 °C in optB88-vdW, though it's unlimited at a lower temperature. Only thresholds tell the two apart, so it may still rise in step with the dose. In rev-vdW-DF2 at 175 to 300 °C a dose converts or removes nearly all of the main solid in the one layer within reach, so with a deeper reach it might go on. Near or below the simulated amounts of Si*, DFT's layers rebuild the face or react, so their saturation is unsure, and a real face may go on reacting."}, {"member": "SiH4 and then H2", "note": "None up to 923 K in rev-vdW-DF2, r²SCAN+rVV10, optB88-vdW and RPBE. Any metal from the precursor by itself grows at this compound face's rates, though it would soon cover the face, so such growth may be false. As the precursor lands, a ligand already lets go of much of its hold on the metal, so its binding includes that, and its first barriers aren't those of the whole molecule. Whether a search finds such a form is partly chance, and can make similar precursors' binding differ by over 2 eV. The precursor's carbon has no sink in the model's main runs, so any that stays shuts the face, and limits the growth by assumption. A lack of deposition by the precursor alone, or a window's upper end, is therefore no sign that it's stable. In the other limit, if its carbon can also become graphite with no barrier, which may be too easy, the precursor alone first goes on depositing at 125 °C in rev-vdW-DF2. Only bare C atoms and chains become graphite, so any other fragments can jam the face, and delay that by over 100 K. Growth counts as self-limited at 175 °C in r²SCAN+rVV10; 200 °C in optB88-vdW, but may not be saturated, since at up to 100 K less the deposit rises steeply with a longer dose. In rev-vdW-DF2 at 175 to 300 °C a dose converts or removes nearly all of the main solid in the one layer within reach, so with a deeper reach it might go on. Near or below the simulated amounts of Si*, DFT's layers rebuild the face or react, so their saturation is unsure, and a real face may go on reacting."}, {"member": "SiHCl3 and then H2", "note": "With shared crowding, none. The cycles already deposit from 398 K in optB88-vdW (solid C), and only the favouring of that solid keeps this from counting. How much of it would form wasn't calculated. At 150 °C rev-vdW-DF2 favours solid C after Ni(CH2CHCH2)2, by 1.29 eV an atom; and C after SiHCl3, by 1.08 eV an atom. The model keeps such atoms on top, for another dose to remove, so a real film may be less pure, or that solid. Any metal from the precursor by itself grows at this compound face's rates, though it would soon cover the face, so such growth may be false. As the precursor lands, a ligand already lets go of much of its hold on the metal, so its binding includes that, and its first barriers aren't those of the whole molecule. Whether a search finds such a form is partly chance, and can make similar precursors' binding differ by over 2 eV. The precursor's carbon has no sink in the model's main runs, so any that stays shuts the face, and limits the growth by assumption. A lack of deposition by the precursor alone, or a window's upper end, is therefore no sign that it's stable. In the other limit, if its carbon can also become graphite with no barrier, which may be too easy, the precursor alone first goes on depositing at 125 °C in rev-vdW-DF2. Only bare C atoms and chains become graphite, so any other fragments can jam the face, and delay that by over 100 K. NiCl2 leaves as fast as its vapour pressure in the model allows at 350 to 600 °C in r²SCAN+rVV10. That rate is an upper bound, and the pressure can be several powers of ten off, so any etching, onset or end of growth there is unsure. Growth counts as self-limited at 150 to 200 °C in optB88-vdW, though it's unlimited at a lower temperature. Only thresholds tell the two apart, so it may still rise in step with the dose. In rev-vdW-DF2 at 200 to 225 °C a dose converts or removes nearly all of the main solid in the one layer within reach, so with a deeper reach it might go on.", "rev-vdW-DF2": 373.0, "r²SCAN+rVV10": 423.0, "optB88-vdW": 423.0, "RPBE": 898.0}], "agreement": {"margin": 25.0, "all methods but RPBE": {"on_each_member's_sign": {"agree": 2, "disagree": 0}, "on_each_pair's_order": {"agree": 0, "disagree": 0, "too_close_to_tell": 1}}, "all methods": {"on_each_member's_sign": {"agree": 2, "disagree": 0}, "on_each_pair's_order": {"agree": 0, "disagree": 0, "too_close_to_tell": 1}}, "optB88-vdW against rev-vdW-DF2": {"on_each_member's_sign": {"agree": 2, "disagree": 0}, "on_each_pair's_order": {"agree": 0, "disagree": 0, "too_close_to_tell": 1}, "mean_difference": 25.0, "mean_absolute_difference_as_percent_of_the_mean_size": 6.1, "mean_absolute_difference_in_changes_between_members_as_percent_of_their_mean_size": 66.7}}}, {"quantity": "the width of the film's window of self-limited growth up to 400 °C, in K (25 for each temperature in it)", "methods_and_checks": ["Our own mean-field simulations of thermal ALD on one face of the film, every 25 °C from 50 to 650 °C, with rate constants from plane-wave DFT: rev-vdW-DF2's structures and vibrations, and each functional's single points. Doses are 10 Pa of the precursor for 2 s and 100 Pa of each co-reactant for 10 s. optB88-vdW is close kin to rev-vdW-DF2, and RPBE has no dispersion, which can give a molecule a false barrier to landing. The model has only the film's own surface and buries free carbon only where a quantity says so, so it can miss the decomposition that ends a real window. It assumes that by-products never return, so that an uphill cycle can run, that a dose of Si or B limits itself, and that just one layer of a compound film can react in a cycle, and mixes freely. It also assumes that H and a co-reactant's own species don't crowd the precursor's, though in DFT's layers they do. Many windows rest on that, so a note gives rev-vdW-DF2's value with shared crowding where it differs. Each cycle has its own list of steps, whose choice can change a carbon-bearing precursor's growth hundreds of times, and decide whether there is any. A full layer can jam, since a step's products need their whole size in it, which can give a false lack of growth. Growth can be very sensitive to those sizes: making one residue 7% smaller cut one cycle's a hundredfold, and giving fragments that differ only in H their own sizes, in place of one, moved some onsets by over 200 K, in several functionals alike. Growth counts as the film's where it's near its composition, the precursor doesn't go on depositing with its residues, and no one foreign solid stays favoured, with over one atom a nm² of its foreign elements on the face, through all the doses (in unlimited growth, the precursor's) of the last cycle, or of most of the last ones where they swing. One usually is after some dose, so a real film may be impure. Growth doesn't count as self-limited where a longer dose of the precursor, or of a co-reactant with Al or Zn, was found to raise the deposit steeply, to several layers. All four functionals put every checked deposition from a halide, a carbonyl or RuO4 too far uphill, by about half of its enthalpy's mean size, so a lack of growth, or etching, may be false even where they agree. This model missed our pass mark against published processes (70% of each outcome right, and temperatures within 50 K, better than guessing their median and 75% in order). So did an earlier version, whose cases guided its changes. It ran at its own doses, on flat faces, and is fitted to no case, but wasn't built blind to any. Growth counted, self-limited or not, at any temperature that the paper tried, unless one foreign solid stayed favoured. The figures are rev-vdW-DF2's. Its new cases are too few for a pass. Of 6 processes that grew the metal, it grew it in 3, but all of those are just old cases with one more dose. In 6 that grew an oxide or a nitride, it grew no metal, but nothing else either. For 7 precursors, its temperatures of decomposition were a mean 219 K from the published ones (42% of the absolute temperature; +162 K with its sign), or 120 K (23%; +40 K) if their carbon can become graphite, against 85 K for guessing their median. Many of the published ones are only upper bounds, and one is disputed. On the old cases, which are no test of the changes, it grew the metal in 19 of the 24 that did (RPBE in 4, and rev-vdW-DF2 in 2 if every adsorbate crowds every other), and wrongly in 3 of the 11 that didn't. It was off by 78 K (16%; +58 K) in 18 lowest reported temperatures of growth, against 47 K for guessing, and by 267 K (50%; +255 K) in 8 of decomposition, or 126 K (24%; +37 K) with graphite, against 86 K. Temperatures outside 50 to 650 °C count as those ends, and without graphite 9 of the 15 precursors didn't decompose below 650 °C. Most of the processes that grew the metal burn the ligands of Ru, Rh or Ir, and none confirms the model's growth from a chloride, or of a silicide or an aluminide. The model also missed our pass mark on published processes for Co, Cu, Ni, Pt, W and four nitrides, with no silicide or aluminide among them. They were listed beforehand, but the model was then changed after runs on closely related cycles, and a few weren't calculated. In rev-vdW-DF2 it grew the metal in 13 of 15 that did (7 if every adsorbate crowds every other, and 4 in RPBE), though two of those were only a Cu precursor's own decomposition. The count stayed at 13 until more of nitrogen's steps were added, which made it 14, but that came after these results had been seen, so the gain is no test. It grew the metal in just 2 of 12 more that had been set aside as poorer tests. It grew a conducting nitride in 2 of 10 that did, and only from 450 °C. Of 28 that gave an oxide, another nitride or nothing, it wrongly grew the conductor in 11 (4 with that crowding), and nothing in 14. With O₂ or O₃ as the only co-reactant, all 12 processes of Co, Cu, Ni and W really gave oxides, but it gave the metal in 7. It was off by a mean 122 K (23% of the absolute temperature; +89 K with its sign) in 11 lowest reported temperatures of growth, most of all on the nitrides, against 79 K for guessing their median. In 11 temperatures of decomposition, many only bounds and none on Cu or Ni, it was off by 264 K (51%; +264 K), or 135 K (26%; +84 K) with graphite, against 66 K. Those figures count as 650 °C the 2 that didn't grow below that, and the 7 that didn't decompose (1 with graphite)."], "members": [{"member": "Si2Cl6 and then H2", "note": "With shared crowding, 0 K. The precursor's own deposition leaves 0 K of rev-vdW-DF2's window if its carbon can also become graphite with no barrier. At 175 °C rev-vdW-DF2 favours solid C after Ni(CH2CHCH2)2, by 1.37 eV an atom; and C after Si2Cl6, by 1.07 eV an atom. The model keeps such atoms on top, for another dose to remove, so a real film may be less pure, or that solid. Any metal from the precursor by itself grows at this compound face's rates, though it would soon cover the face, so such growth may be false. At 200 °C in optB88-vdW the deposit rises in step with the precursor's dose, though the precursor alone deposits almost nothing. That run has only the shared steps, and may crowd the precursor's own O, N or Si differently, so either result may be false. As the precursor lands, a ligand already lets go of much of its hold on the metal, so its binding includes that, and its first barriers aren't those of the whole molecule. Whether a search finds such a form is partly chance, and can make similar precursors' binding differ by over 2 eV. The precursor's carbon has no sink in the model's main runs, so any that stays shuts the face, and limits the growth by assumption. A lack of deposition by the precursor alone, or a window's upper end, is therefore no sign that it's stable. In the other limit, if its carbon can also become graphite with no barrier, which may be too easy, the precursor alone first goes on depositing at 125 °C in rev-vdW-DF2. Only bare C atoms and chains become graphite, so any other fragments can jam the face, and delay that by over 100 K. In rev-vdW-DF2 at 175 °C more of the metal goes into Ni31Si12 than into Ni2Si. It counts as the film because the whole deposit is within 9 at.% of its composition. Growth counts as self-limited at 150 to 175 °C in optB88-vdW, though it's unlimited at a lower temperature. Only thresholds tell the two apart, so it may still rise in step with the dose.", "rev-vdW-DF2": 25.0, "r²SCAN+rVV10": 0.0, "optB88-vdW": 25.0, "RPBE": 0.0}, {"member": "Si2H6", "note": "Any metal from the precursor by itself grows at this compound face's rates, though it would soon cover the face, so such growth may be false. As the precursor lands, a ligand already lets go of much of its hold on the metal, so its binding includes that, and its first barriers aren't those of the whole molecule. Whether a search finds such a form is partly chance, and can make similar precursors' binding differ by over 2 eV. The precursor's carbon has no sink in the model's main runs, so any that stays shuts the face, and limits the growth by assumption. A lack of deposition by the precursor alone, or a window's upper end, is therefore no sign that it's stable. In the other limit, if its carbon can also become graphite with no barrier, which may be too easy, the precursor alone first goes on depositing at 125 °C in rev-vdW-DF2. Only bare C atoms and chains become graphite, so any other fragments can jam the face, and delay that by over 100 K. Growth counts as self-limited at 150 °C in optB88-vdW, though it's unlimited at a lower temperature. Only thresholds tell the two apart, so it may still rise in step with the dose. In rev-vdW-DF2 at 175 to 300 °C a dose converts or removes nearly all of the main solid in the one layer within reach, so with a deeper reach it might go on. Near or below the simulated amounts of Si*, DFT's layers rebuild the face or react, so their saturation is unsure, and a real face may go on reacting.", "rev-vdW-DF2": 0.0, "r²SCAN+rVV10": 0.0, "optB88-vdW": 0.0, "RPBE": 0.0}, {"member": "Si3H8", "note": "Any metal from the precursor by itself grows at this compound face's rates, though it would soon cover the face, so such growth may be false. As the precursor lands, a ligand already lets go of much of its hold on the metal, so its binding includes that, and its first barriers aren't those of the whole molecule. Whether a search finds such a form is partly chance, and can make similar precursors' binding differ by over 2 eV. The precursor's carbon has no sink in the model's main runs, so any that stays shuts the face, and limits the growth by assumption. A lack of deposition by the precursor alone, or a window's upper end, is therefore no sign that it's stable. In the other limit, if its carbon can also become graphite with no barrier, which may be too easy, the precursor alone first goes on depositing at 125 °C in rev-vdW-DF2. Only bare C atoms and chains become graphite, so any other fragments can jam the face, and delay that by over 100 K. Growth counts as self-limited at 150 °C in optB88-vdW, though it's unlimited at a lower temperature. Only thresholds tell the two apart, so it may still rise in step with the dose. In rev-vdW-DF2 at 175 to 300 °C a dose converts or removes nearly all of the main solid in the one layer within reach, so with a deeper reach it might go on. Near or below the simulated amounts of Si*, DFT's layers rebuild the face or react, so their saturation is unsure, and a real face may go on reacting.", "rev-vdW-DF2": 0.0, "r²SCAN+rVV10": 0.0, "optB88-vdW": 0.0, "RPBE": 0.0}, {"member": "SiCl4 and then H2", "note": "Any metal from the precursor by itself grows at this compound face's rates, though it would soon cover the face, so such growth may be false. At 200 °C in optB88-vdW the deposit rises in step with the precursor's dose, though the precursor alone deposits almost nothing. That run has only the shared steps, and may crowd the precursor's own O, N or Si differently, so either result may be false. As the precursor lands, a ligand already lets go of much of its hold on the metal, so its binding includes that, and its first barriers aren't those of the whole molecule. Whether a search finds such a form is partly chance, and can make similar precursors' binding differ by over 2 eV. The precursor's carbon has no sink in the model's main runs, so any that stays shuts the face, and limits the growth by assumption. A lack of deposition by the precursor alone, or a window's upper end, is therefore no sign that it's stable. In the other limit, if its carbon can also become graphite with no barrier, which may be too easy, the precursor alone first goes on depositing at 125 °C in rev-vdW-DF2. Only bare C atoms and chains become graphite, so any other fragments can jam the face, and delay that by over 100 K. Growth counts as self-limited at 150 to 175 °C in optB88-vdW, though it's unlimited at a lower temperature. Only thresholds tell the two apart, so it may still rise in step with the dose.", "rev-vdW-DF2": 0.0, "r²SCAN+rVV10": 0.0, "optB88-vdW": 0.0, "RPBE": 0.0}, {"member": "SiH2Cl2", "note": "Any metal from the precursor by itself grows at this compound face's rates, though it would soon cover the face, so such growth may be false. As the precursor lands, a ligand already lets go of much of its hold on the metal, so its binding includes that, and its first barriers aren't those of the whole molecule. Whether a search finds such a form is partly chance, and can make similar precursors' binding differ by over 2 eV. The precursor's carbon has no sink in the model's main runs, so any that stays shuts the face, and limits the growth by assumption. A lack of deposition by the precursor alone, or a window's upper end, is therefore no sign that it's stable. In the other limit, if its carbon can also become graphite with no barrier, which may be too easy, the precursor alone first goes on depositing at 125 °C in rev-vdW-DF2. Only bare C atoms and chains become graphite, so any other fragments can jam the face, and delay that by over 100 K. In rev-vdW-DF2 at 150 to 300 °C a dose converts or removes nearly all of the main solid in the one layer within reach, so with a deeper reach it might go on.", "rev-vdW-DF2": 0.0, "r²SCAN+rVV10": 0.0, "optB88-vdW": 0.0, "RPBE": 25.0}, {"member": "SiH2I2", "note": "Any metal from the precursor by itself grows at this compound face's rates, though it would soon cover the face, so such growth may be false. As the precursor lands, a ligand already lets go of much of its hold on the metal, so its binding includes that, and its first barriers aren't those of the whole molecule. Whether a search finds such a form is partly chance, and can make similar precursors' binding differ by over 2 eV. The precursor's carbon has no sink in the model's main runs, so any that stays shuts the face, and limits the growth by assumption. A lack of deposition by the precursor alone, or a window's upper end, is therefore no sign that it's stable. In the other limit, if its carbon can also become graphite with no barrier, which may be too easy, the precursor alone first goes on depositing at 125 °C in rev-vdW-DF2. Only bare C atoms and chains become graphite, so any other fragments can jam the face, and delay that by over 100 K. Growth counts as self-limited at 150 and 200 °C in optB88-vdW, though it's unlimited at a lower temperature. Only thresholds tell the two apart, so it may still rise in step with the dose. In rev-vdW-DF2 at 175 to 300 °C a dose converts or removes nearly all of the main solid in the one layer within reach, so with a deeper reach it might go on. Near or below the simulated amounts of Si*, DFT's layers rebuild the face or react, so their saturation is unsure, and a real face may go on reacting.", "rev-vdW-DF2": 0.0, "r²SCAN+rVV10": 0.0, "optB88-vdW": 0.0, "RPBE": 0.0}, {"member": "SiH3CH3", "note": "Any metal from the precursor by itself grows at this compound face's rates, though it would soon cover the face, so such growth may be false. As the precursor lands, a ligand already lets go of much of its hold on the metal, so its binding includes that, and its first barriers aren't those of the whole molecule. Whether a search finds such a form is partly chance, and can make similar precursors' binding differ by over 2 eV. The precursor's carbon has no sink in the model's main runs, so any that stays shuts the face, and limits the growth by assumption. A lack of deposition by the precursor alone, or a window's upper end, is therefore no sign that it's stable. In the other limit, if its carbon can also become graphite with no barrier, which may be too easy, the precursor alone first goes on depositing at 125 °C in rev-vdW-DF2. Only bare C atoms and chains become graphite, so any other fragments can jam the face, and delay that by over 100 K. Growth counts as self-limited at 150 °C in optB88-vdW, though it's unlimited at a lower temperature. Only thresholds tell the two apart, so it may still rise in step with the dose. In rev-vdW-DF2 at 175 to 300 °C a dose converts or removes nearly all of the main solid in the one layer within reach, so with a deeper reach it might go on. Near or below the simulated amounts of Si*, DFT's layers rebuild the face or react, so their saturation is unsure, and a real face may go on reacting.", "rev-vdW-DF2": 0.0, "r²SCAN+rVV10": 0.0, "optB88-vdW": 0.0, "RPBE": 0.0}, {"member": "SiH3Cl", "note": "Any metal from the precursor by itself grows at this compound face's rates, though it would soon cover the face, so such growth may be false. At 225 °C in optB88-vdW the deposit rises in step with the precursor's dose, though the precursor alone deposits almost nothing. That run has only the shared steps, and may crowd the precursor's own O, N or Si differently, so either result may be false. As the precursor lands, a ligand already lets go of much of its hold on the metal, so its binding includes that, and its first barriers aren't those of the whole molecule. Whether a search finds such a form is partly chance, and can make similar precursors' binding differ by over 2 eV. The precursor's carbon has no sink in the model's main runs, so any that stays shuts the face, and limits the growth by assumption. A lack of deposition by the precursor alone, or a window's upper end, is therefore no sign that it's stable. In the other limit, if its carbon can also become graphite with no barrier, which may be too easy, the precursor alone first goes on depositing at 125 °C in rev-vdW-DF2. Only bare C atoms and chains become graphite, so any other fragments can jam the face, and delay that by over 100 K. Growth counts as self-limited at 150 to 200 °C in optB88-vdW, though it's unlimited at a lower temperature. Only thresholds tell the two apart, so it may still rise in step with the dose. At 150 °C in optB88-vdW the cycles don't settle, but swing, and their mean is given. Such swings need the model's uniform layer, and may not be real. In rev-vdW-DF2 at 225 to 300 °C a dose converts or removes nearly all of the main solid in the one layer within reach, so with a deeper reach it might go on. Near or below the simulated amounts of Si* and SiCl*, DFT's layers rebuild the face or react, so their saturation is unsure, and a real face may go on reacting.", "rev-vdW-DF2": 0.0, "r²SCAN+rVV10": 0.0, "optB88-vdW": 0.0, "RPBE": 0.0}, {"member": "SiH3N(CH3)2", "note": "Any metal from the precursor by itself grows at this compound face's rates, though it would soon cover the face, so such growth may be false. As the precursor lands, a ligand already lets go of much of its hold on the metal, so its binding includes that, and its first barriers aren't those of the whole molecule. Whether a search finds such a form is partly chance, and can make similar precursors' binding differ by over 2 eV. The precursor's carbon has no sink in the model's main runs, so any that stays shuts the face, and limits the growth by assumption. A lack of deposition by the precursor alone, or a window's upper end, is therefore no sign that it's stable. In the other limit, if its carbon can also become graphite with no barrier, which may be too easy, the precursor alone first goes on depositing at 125 °C in rev-vdW-DF2. Only bare C atoms and chains become graphite, so any other fragments can jam the face, and delay that by over 100 K. Growth counts as self-limited at 150 to 175 °C in optB88-vdW, though it's unlimited at a lower temperature. Only thresholds tell the two apart, so it may still rise in step with the dose. Growth counts as self-limited at 175 °C in rev-vdW-DF2, but may not be saturated, since at up to 100 K less the deposit rises steeply with a longer dose. In rev-vdW-DF2 at 175 to 275 °C a dose converts or removes nearly all of the main solid in the one layer within reach, so with a deeper reach it might go on. Near or below the simulated amounts of Si*, DFT's layers rebuild the face or react, so their saturation is unsure, and a real face may go on reacting.", "rev-vdW-DF2": 0.0, "r²SCAN+rVV10": 0.0, "optB88-vdW": 0.0, "RPBE": 0.0}, {"member": "SiH4", "note": "Any metal from the precursor by itself grows at this compound face's rates, though it would soon cover the face, so such growth may be false. As the precursor lands, a ligand already lets go of much of its hold on the metal, so its binding includes that, and its first barriers aren't those of the whole molecule. Whether a search finds such a form is partly chance, and can make similar precursors' binding differ by over 2 eV. The precursor's carbon has no sink in the model's main runs, so any that stays shuts the face, and limits the growth by assumption. A lack of deposition by the precursor alone, or a window's upper end, is therefore no sign that it's stable. In the other limit, if its carbon can also become graphite with no barrier, which may be too easy, the precursor alone first goes on depositing at 125 °C in rev-vdW-DF2. Only bare C atoms and chains become graphite, so any other fragments can jam the face, and delay that by over 100 K. Growth counts as self-limited at 150 °C in optB88-vdW, though it's unlimited at a lower temperature. Only thresholds tell the two apart, so it may still rise in step with the dose. In rev-vdW-DF2 at 175 to 300 °C a dose converts or removes nearly all of the main solid in the one layer within reach, so with a deeper reach it might go on. Near or below the simulated amounts of Si*, DFT's layers rebuild the face or react, so their saturation is unsure, and a real face may go on reacting.", "rev-vdW-DF2": 0.0, "r²SCAN+rVV10": 0.0, "optB88-vdW": 0.0, "RPBE": 0.0}, {"member": "SiH4 and then H2", "note": "Any metal from the precursor by itself grows at this compound face's rates, though it would soon cover the face, so such growth may be false. As the precursor lands, a ligand already lets go of much of its hold on the metal, so its binding includes that, and its first barriers aren't those of the whole molecule. Whether a search finds such a form is partly chance, and can make similar precursors' binding differ by over 2 eV. The precursor's carbon has no sink in the model's main runs, so any that stays shuts the face, and limits the growth by assumption. A lack of deposition by the precursor alone, or a window's upper end, is therefore no sign that it's stable. In the other limit, if its carbon can also become graphite with no barrier, which may be too easy, the precursor alone first goes on depositing at 125 °C in rev-vdW-DF2. Only bare C atoms and chains become graphite, so any other fragments can jam the face, and delay that by over 100 K. Growth counts as self-limited at 175 °C in r²SCAN+rVV10; 200 °C in optB88-vdW, but may not be saturated, since at up to 100 K less the deposit rises steeply with a longer dose. In rev-vdW-DF2 at 175 to 300 °C a dose converts or removes nearly all of the main solid in the one layer within reach, so with a deeper reach it might go on. Near or below the simulated amounts of Si*, DFT's layers rebuild the face or react, so their saturation is unsure, and a real face may go on reacting.", "rev-vdW-DF2": 0.0, "r²SCAN+rVV10": 0.0, "optB88-vdW": 0.0, "RPBE": 0.0}, {"member": "SiHCl3 and then H2", "note": "With shared crowding, 0 K. The precursor's own deposition leaves 50 K of rev-vdW-DF2's window if its carbon can also become graphite with no barrier. At 150 °C rev-vdW-DF2 favours solid C after Ni(CH2CHCH2)2, by 1.29 eV an atom; and C after SiHCl3, by 1.08 eV an atom. The model keeps such atoms on top, for another dose to remove, so a real film may be less pure, or that solid. Any metal from the precursor by itself grows at this compound face's rates, though it would soon cover the face, so such growth may be false. As the precursor lands, a ligand already lets go of much of its hold on the metal, so its binding includes that, and its first barriers aren't those of the whole molecule. Whether a search finds such a form is partly chance, and can make similar precursors' binding differ by over 2 eV. The precursor's carbon has no sink in the model's main runs, so any that stays shuts the face, and limits the growth by assumption. A lack of deposition by the precursor alone, or a window's upper end, is therefore no sign that it's stable. In the other limit, if its carbon can also become graphite with no barrier, which may be too easy, the precursor alone first goes on depositing at 125 °C in rev-vdW-DF2. Only bare C atoms and chains become graphite, so any other fragments can jam the face, and delay that by over 100 K. NiCl2 leaves as fast as its vapour pressure in the model allows at 350 to 600 °C in r²SCAN+rVV10. That rate is an upper bound, and the pressure can be several powers of ten off, so any etching, onset or end of growth there is unsure. Growth counts as self-limited at 150 to 200 °C in optB88-vdW, though it's unlimited at a lower temperature. Only thresholds tell the two apart, so it may still rise in step with the dose. In rev-vdW-DF2 at 200 to 225 °C a dose converts or removes nearly all of the main solid in the one layer within reach, so with a deeper reach it might go on.", "rev-vdW-DF2": 125.0, "r²SCAN+rVV10": 50.0, "optB88-vdW": 75.0, "RPBE": 0.0}], "agreement": {"margin": 25.0, "all methods but RPBE": {"on_each_member's_sign": {"agree": 1, "disagree": 0, "too_close_to_tell": 11}, "on_each_pair's_order": {"agree": 11, "disagree": 0, "too_close_to_tell": 55}}, "all methods": {"on_each_member's_sign": {"agree": 0, "disagree": 0, "too_close_to_tell": 12}, "on_each_pair's_order": {"agree": 0, "disagree": 0, "too_close_to_tell": 66}}, "r²SCAN+rVV10 against rev-vdW-DF2": {"on_each_member's_sign": {"agree": 1, "disagree": 0, "too_close_to_tell": 11}, "on_each_pair's_order": {"agree": 11, "disagree": 0, "too_close_to_tell": 55}, "mean_difference": -8.33, "mean_absolute_difference_as_percent_of_the_mean_size": null, "mean_absolute_difference_in_changes_between_members_as_percent_of_their_mean_size": null}, "optB88-vdW against rev-vdW-DF2": {"on_each_member's_sign": {"agree": 1, "disagree": 0, "too_close_to_tell": 11}, "on_each_pair's_order": {"agree": 11, "disagree": 0, "too_close_to_tell": 55}, "mean_difference": -4.17, "mean_absolute_difference_as_percent_of_the_mean_size": null, "mean_absolute_difference_in_changes_between_members_as_percent_of_their_mean_size": null}, "RPBE against rev-vdW-DF2": {"on_each_member's_sign": {"agree": 0, "disagree": 0, "too_close_to_tell": 12}, "on_each_pair's_order": {"agree": 0, "disagree": 0, "too_close_to_tell": 66}, "mean_difference": -10.4, "mean_absolute_difference_as_percent_of_the_mean_size": null, "mean_absolute_difference_in_changes_between_members_as_percent_of_their_mean_size": null}}}]}